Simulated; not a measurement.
{"formula": "Sr2MnN3", "space_group": "P-1", "property": "magnetic ground state among collinear orders", "method": {"name": "r²SCAN", "program": "dft", "known_error": "On insulators without a U in our tests, it told rightly whether a magnet has a net moment or is an antiferromagnet in 124 of 135, missed measured ordered moments by 0.4 μB on average, and gave an order to 9 of 22 that really have none. Its competing phases and elements may have used one too. Put on one zero, their energies agreed within 0.13 meV per atom in nine of ten, but about one magnetic run in fifty ended in another state."}, "notes": ["The moments are spins alone, and a site's is that within a sphere whose radius is about 0.4 of its atom's shortest bond."], "caution": "Some of these results are doubtful; see the notes after them.", "structure": {"cell": {"a": 5.662, "b": 5.952, "c": 6.641, "alpha": 73.13, "beta": 68.42, "gamma": 64.2}, "sites": [["Sr", "2i", 0.0807, 0.1885, 0.1619], ["Sr", "2i", 0.3418, 0.5566, 0.301], ["Mn", "2i", 0.3632, 0.0587, 0.6805], ["N", "2i", 0.1488, 0.3604, 0.7368], ["N", "2i", 0.3054, 0.9285, 0.4904], ["N", "2i", 0.3846, 0.8373, 0.9109]], "relaxed_in": "r²SCAN", "starting_structure": "a guess, made by putting other elements into another crystal's structure, and relaxing or resizing it with learned potentials"}, "values": {"magnetic_order": "antiferromagnetic", "kind_of_order_is_decided_in_this_method": true, "net_moment_μB_per_formula_unit": 0.0, "site_moments_μB": {"Mn": [1.15, -1.15]}, "list_of_orders": [{"order": "the ground state's order (spins opposed in all of the Mn–Mn pairs at 2.39 Å, all at 4.82 Å, all at 4.84 Å and all at 5.61 Å)", "energy_meV_per_magnetic_atom": -127}, {"order": "spins opposed in all of the Mn–Mn pairs at 2.39 Å, all at 4.82 Å, all at 4.84 Å and none at 5.61 Å", "energy_meV_per_magnetic_atom": -125}, {"order": "spins opposed in all of the Mn–Mn pairs at 2.39 Å, all at 4.82 Å, none at 4.84 Å and all at 5.61 Å", "energy_meV_per_magnetic_atom": -123}, {"order": "spins opposed in all of the Mn–Mn pairs at 2.39 Å, none at 4.82 Å, all at 4.84 Å and all at 5.61 Å", "energy_meV_per_magnetic_atom": -123}, {"order": "parallel spins (0.7 μB on Mn)", "energy_meV_per_magnetic_atom": 0}]}, "ground_state": {"method": "r²SCAN", "program": "dft", "energy_above_hull_meV_per_atom": 0}, "notes_on_the_results": {"notes": ["By their coarse meshes of k-points, the list's energies can be several meV off.", "Spins are opposed in all of the Mn–Mn pairs at 2.44 Å. The spins form alternating (001) layers, 2.2 to 3.9 Å apart.", "This is the lowest state found from 22 collinear starts. The list's distances and energies, per Mn, are from rougher runs with fewer k-points, on the structure relaxed from parallel spins. With the two compared states relaxed and with the full k-points, this state lies 137 meV per Mn below parallel spins. The list leaves out further states, from −122 up. In the list, the state at 0 is a metal.", "Without a U, the gap in r²SCAN of a compound with moments on an open d shell can be several times too narrow."]}}